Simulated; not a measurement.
{"series": "The (110) films of WSi2 (C11b), with O on the upper face", "what_changes": "the thickness", "about": "These values are gathered from the members' own records, and the series may have further members that aren't given here. A pair of members is compared in the methods that have both. The methods disagree on it if two put it in opposite orders, each by more than any stated margin, and it's otherwise too close to tell if one is within that margin. Signs are counted likewise. A percentage is null where the mean size is within the margin. Agreement between methods doesn't show that they're right.", "quantities": [{"quantity": "the ballistic conductance per area along [1-1-1], in 1/(fΩ m²)", "methods_and_checks": ["Plane-wave DFT in VASP, for perfect, free-standing cuts through the crystal, relaxed in r²SCAN, and scaled to each other method's lattice. The cover has one atom in each repeat of the bare film, or 5.6 per nm². It's perfectly ordered, so it changes the bands but scatters nothing. Its atoms lie 4.5 Å apart, in rows that are 3.9 Å apart and run at 0° to [1-1-1] and 60° to [1-10]. PBEsol+SOC has spin–orbit coupling. Sizes are nominal. The ballistic conductance counts the open channels at 300 K, and isn't a resistivity. It hasn't been checked against measurements."], "members": [{"member": "0.68 nm, of W3OSi6", "r²SCAN": 0.665, "PBEsol": 0.701, "RPBE": 0.671, "PBEsol+SOC": 0.628}, {"member": "1.14 nm, of W5OSi10", "r²SCAN": 0.354, "PBEsol": 0.403, "RPBE": 0.382, "PBEsol+SOC": 0.35}], "agreement": {"margin": 0.005, "all methods": {"on_each_member's_sign": {"agree": 2, "disagree": 0}, "on_each_pair's_order": {"agree": 1, "disagree": 0}}, "PBEsol against r²SCAN": {"on_each_member's_sign": {"agree": 2, "disagree": 0}, "on_each_pair's_order": {"agree": 1, "disagree": 0}, "mean_difference": 0.0425, "mean_absolute_difference_as_percent_of_the_mean_size": 8.3, "mean_absolute_difference_in_changes_between_members_as_percent_of_their_mean_size": 4.2}, "RPBE against r²SCAN": {"on_each_member's_sign": {"agree": 2, "disagree": 0}, "on_each_pair's_order": {"agree": 1, "disagree": 0}, "mean_difference": 0.017, "mean_absolute_difference_as_percent_of_the_mean_size": 3.3, "mean_absolute_difference_in_changes_between_members_as_percent_of_their_mean_size": 7.1}, "PBEsol+SOC against r²SCAN": {"on_each_member's_sign": {"agree": 2, "disagree": 0}, "on_each_pair's_order": {"agree": 1, "disagree": 0}, "mean_difference": -0.0205, "mean_absolute_difference_as_percent_of_the_mean_size": 4.0, "mean_absolute_difference_in_changes_between_members_as_percent_of_their_mean_size": 10.6}}}, {"quantity": "the ballistic conductance per area along [1-10], in 1/(fΩ m²)", "methods_and_checks": ["Plane-wave DFT in VASP, for perfect, free-standing cuts through the crystal, relaxed in r²SCAN, and scaled to each other method's lattice. The cover has one atom in each repeat of the bare film, or 5.6 per nm². It's perfectly ordered, so it changes the bands but scatters nothing. Its atoms lie 4.5 Å apart, in rows that are 3.9 Å apart and run at 0° to [1-1-1] and 60° to [1-10]. PBEsol+SOC has spin–orbit coupling. Sizes are nominal. The ballistic conductance counts the open channels at 300 K, and isn't a resistivity. It hasn't been checked against measurements."], "members": [{"member": "0.68 nm, of W3OSi6", "r²SCAN": 0.689, "PBEsol": 0.71, "RPBE": 0.683, "PBEsol+SOC": 0.664}, {"member": "1.14 nm, of W5OSi10", "r²SCAN": 0.329, "PBEsol": 0.398, "RPBE": 0.371, "PBEsol+SOC": 0.344}], "agreement": {"margin": 0.004, "all methods": {"on_each_member's_sign": {"agree": 2, "disagree": 0}, "on_each_pair's_order": {"agree": 1, "disagree": 0}}, "PBEsol against r²SCAN": {"on_each_member's_sign": {"agree": 2, "disagree": 0}, "on_each_pair's_order": {"agree": 1, "disagree": 0}, "mean_difference": 0.045, "mean_absolute_difference_as_percent_of_the_mean_size": 8.8, "mean_absolute_difference_in_changes_between_members_as_percent_of_their_mean_size": 13.3}, "RPBE against r²SCAN": {"on_each_member's_sign": {"agree": 2, "disagree": 0}, "on_each_pair's_order": {"agree": 1, "disagree": 0}, "mean_difference": 0.018, "mean_absolute_difference_as_percent_of_the_mean_size": 4.7, "mean_absolute_difference_in_changes_between_members_as_percent_of_their_mean_size": 13.3}, "PBEsol+SOC against r²SCAN": {"on_each_member's_sign": {"agree": 2, "disagree": 0}, "on_each_pair's_order": {"agree": 1, "disagree": 0}, "mean_difference": -0.005, "mean_absolute_difference_as_percent_of_the_mean_size": 3.9, "mean_absolute_difference_in_changes_between_members_as_percent_of_their_mean_size": 11.1}}}, {"quantity": "the adsorption energy over half a molecule, in eV", "methods_and_checks": ["Plane-wave DFT in VASP, for perfect, free-standing cuts through the crystal, relaxed in r²SCAN, and scaled to each other method's lattice. The cover has one atom in each repeat of the bare film, or 5.6 per nm². It's perfectly ordered, so it changes the bands but scatters nothing. Its atoms lie 4.5 Å apart, in rows that are 3.9 Å apart and run at 0° to [1-1-1] and 60° to [1-10]. PBEsol+SOC has spin–orbit coupling. Sizes are nominal. The ballistic conductance counts the open channels at 300 K, and isn't a resistivity. It hasn't been checked against measurements."], "members": [{"member": "0.68 nm, of W3OSi6", "r²SCAN": -3.25, "PBEsol": -3.33, "RPBE": -2.87}, {"member": "1.14 nm, of W5OSi10", "r²SCAN": -3.19, "PBEsol": -3.28, "RPBE": -2.82}], "agreement": {"margin": 0.03, "all methods": {"on_each_member's_sign": {"agree": 2, "disagree": 0}, "on_each_pair's_order": {"agree": 1, "disagree": 0}}, "PBEsol against r²SCAN": {"on_each_member's_sign": {"agree": 2, "disagree": 0}, "on_each_pair's_order": {"agree": 1, "disagree": 0}, "mean_difference": -0.085, "mean_absolute_difference_as_percent_of_the_mean_size": 2.6, "mean_absolute_difference_in_changes_between_members_as_percent_of_their_mean_size": 16.7}, "RPBE against r²SCAN": {"on_each_member's_sign": {"agree": 2, "disagree": 0}, "on_each_pair's_order": {"agree": 1, "disagree": 0}, "mean_difference": 0.375, "mean_absolute_difference_as_percent_of_the_mean_size": 11.6, "mean_absolute_difference_in_changes_between_members_as_percent_of_their_mean_size": 16.7}}}]}